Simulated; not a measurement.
{"series": "Slip in zinc-blende AlAs", "what_changes": "the fault or slip", "about": "These values are gathered from the members' own records, and the series may have further members that aren't given here. A pair of members is compared in the methods that have both. The methods disagree on it if two put it in opposite orders, each by more than any stated margin, and it's otherwise too close to tell if one is within that margin. Signs are counted likewise. A percentage is null where the mean size is within the margin. Agreement between methods doesn't show that they're right.", "quantities": [{"quantity": "the highest energy on the straight path, in mJ/m²", "methods_and_checks": ["r²SCAN relaxed a member in the DFT code, with plane waves and PAW, and any other functional is a single point on that structure, scaled to its own volume but for HSE06 and TASK. The energy of slip hasn't been checked against measurements."], "members": [{"member": "slip by 1/2[1 -1 0] on (1 1 0)", "r2SCAN": 1618.0, "HSE06": 1598.0, "PBEsol": 1350.0, "LDA": 1399.0}, {"member": "slip by 1/2[1 -1 0] on (1 1 1), in the glide set", "r2SCAN": 3902.0, "HSE06": 3991.0, "PBEsol": 3644.0, "LDA": 3757.0}, {"member": "slip by 1/2[1 -1 0] on (1 1 1), in the shuffle set", "r2SCAN": 1260.0, "HSE06": 1240.0, "PBEsol": 1026.0, "LDA": 1064.0}, {"member": "slip by 1/2[1 1 0] on (0 0 1)", "r2SCAN": 2396.0, "HSE06": 2387.0, "PBEsol": 1975.0, "LDA": 2048.0}, {"member": "slip by 1/6[1 1 -2] on (1 1 1), in the glide set", "r2SCAN": 1344.0, "HSE06": 1358.0, "PBEsol": 1297.0, "LDA": 1338.0}, {"member": "slip by 1/6[1 1 -2] on (1 1 1), in the glide set, beside an intrinsic fault, as in twinning", "r2SCAN": 1357.0, "HSE06": 1369.0, "PBEsol": 1306.0, "LDA": 1347.0}], "agreement": {"margin": 5.0, "all methods": {"on_each_member's_sign": {"agree": 6, "disagree": 0}, "on_each_pair's_order": {"agree": 15, "disagree": 0}}, "HSE06 against r2SCAN": {"on_each_member's_sign": {"agree": 6, "disagree": 0}, "on_each_pair's_order": {"agree": 15, "disagree": 0}, "mean_difference": 11.0, "mean_absolute_difference_as_percent_of_the_mean_size": 1.4, "mean_absolute_difference_in_changes_between_members_as_percent_of_their_mean_size": 4.0}, "PBEsol against r2SCAN": {"on_each_member's_sign": {"agree": 6, "disagree": 0}, "on_each_pair's_order": {"agree": 15, "disagree": 0}, "mean_difference": -213.0, "mean_absolute_difference_as_percent_of_the_mean_size": 10.8, "mean_absolute_difference_in_changes_between_members_as_percent_of_their_mean_size": 15.3}, "LDA against r2SCAN": {"on_each_member's_sign": {"agree": 6, "disagree": 0}, "on_each_pair's_order": {"agree": 15, "disagree": 0}, "mean_difference": -154.0, "mean_absolute_difference_as_percent_of_the_mean_size": 7.8, "mean_absolute_difference_in_changes_between_members_as_percent_of_their_mean_size": 14.4}}}, {"quantity": "the highest energy on the path that relaxes sideways, in mJ/m²", "methods_and_checks": ["r²SCAN relaxed a member in the DFT code, with plane waves and PAW, and any other functional is a single point on that structure, scaled to its own volume but for HSE06 and TASK. The energy of slip hasn't been checked against measurements."], "members": [{"member": "slip by 1/2[1 -1 0] on (1 1 0)", "r2SCAN": 1562.0, "HSE06": 1544.0, "PBEsol": 1221.0, "LDA": 1269.0}, {"member": "slip by 1/2[1 -1 0] on (1 1 1), in the glide set", "r2SCAN": 1344.0, "HSE06": 1357.0, "PBEsol": 1296.0, "LDA": 1336.0}, {"member": "slip by 1/2[1 -1 0] on (1 1 1), in the shuffle set", "r2SCAN": 1148.0, "HSE06": 1127.0, "PBEsol": 912.0, "LDA": 946.0}], "agreement": {"margin": 5.0, "all methods": {"on_each_member's_sign": {"agree": 3, "disagree": 0}, "on_each_pair's_order": {"agree": 2, "disagree": 1}}, "HSE06 against r2SCAN": {"on_each_member's_sign": {"agree": 3, "disagree": 0}, "on_each_pair's_order": {"agree": 3, "disagree": 0}, "mean_difference": -8.67, "mean_absolute_difference_as_percent_of_the_mean_size": 1.3, "mean_absolute_difference_in_changes_between_members_as_percent_of_their_mean_size": 8.2}, "PBEsol against r2SCAN": {"on_each_member's_sign": {"agree": 3, "disagree": 0}, "on_each_pair's_order": {"agree": 2, "disagree": 1}, "mean_difference": -208.0, "mean_absolute_difference_as_percent_of_the_mean_size": 15.4, "mean_absolute_difference_in_changes_between_members_as_percent_of_their_mean_size": 70.8}, "LDA against r2SCAN": {"on_each_member's_sign": {"agree": 3, "disagree": 0}, "on_each_pair's_order": {"agree": 2, "disagree": 1}, "mean_difference": -168.0, "mean_absolute_difference_as_percent_of_the_mean_size": 12.4, "mean_absolute_difference_in_changes_between_members_as_percent_of_their_mean_size": 68.8}}}]}